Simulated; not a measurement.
{"formula": "Mn2NiP", "space_group": "I-4", "property": "orbital make-up of the electronic states", "method": {"name": "r²SCAN, with Löwdin's projections of the states", "program": "our DFT code", "known_error": "In our tests on 61 crystals, our DFT code and VASP agreed within 0.05 eV on a centre and 1 point on a share nine times in ten, but another choice of orbitals often changes a share by 10 to 60% of itself, and typically moves a centre by 0.1 eV, or by 0.3 for an early metal's d and 0.7 for a metal's p."}, "notes": ["Our DFT code projects the states on free atoms' orbitals, made orthogonal by Löwdin's method, and our own script averages over energy, so counts and shares are approximate.", "A shell's centre is the mean energy of the middle 80% of its filled states, over all its element's atoms, and its marks are the means around their 10% and 90% points. Its count includes its share of the bonds, so a formally empty shell has one too.", "Energies are from the Fermi level, and states are counted down to −12 eV, or −17 for P 3p. A shell may have gaps between its marks, so its centre is a mean and needn't be a level. Weight in a distant band can pull a mark far out, and the centre too.", "Densities of states are of both spins, and are converged to about 5%, except beside narrow peaks and in dips. Those at the Fermi level are averaged over about 0.1 eV, so beside a steep edge they take in its tail.", "The rest of the states lies in shells that aren't named, such as most elements' outer s, or in no orbital, as between the atoms. Most metals' empty p shells aren't projected on, so their neighbours' counts and shares take in part of that weight.", "The remaining notes are on the crystal's structure and ground state.", "r²SCAN can give a metal moments that are too large, or that the real one lacks, and can choose the wrong order.", "r²SCAN's large moments on Mn made several metals' volumes over 5% too large in our tests."], "structure": {"cell": {"a": 9.182, "c": 4.827}, "sites": [["Mn", "8g", 0.0617, 0.1375, 0.2378], ["Mn", "8g", 0.0786, 0.6243, -0.0047], ["Ni", "8g", 0.1335, 0.7026, 0.4854], ["P", "8g", 0.0894, 0.1981, 0.7448]], "relaxed_in": "r²SCAN", "starting_structure": "a guess, made by putting other elements into another crystal's structure, and relaxing or resizing it with learned potentials"}, "values": {"filled_shells": {"Mn 3d": {"electrons_per_atom": 5.6, "centre_eV": -3.03, "lower_mark_eV": -5.1, "upper_mark_eV": -1.2}, "Ni 3d": {"electrons_per_atom": 8.9, "centre_eV": -2.47, "lower_mark_eV": -4.3, "upper_mark_eV": -1.2}, "P 3p": {"electrons_per_atom": 4.1, "centre_eV": -5.34, "lower_mark_eV": -7.4, "upper_mark_eV": -1.5}}, "states_at_the_fermi_level_per_eV_per_atom": 0.39, "mean_states_per_eV_per_atom_in_ranges_from_the_fermi_level": {"−1.5 to 0 eV": 0.6, "−0.3 to 0 eV": 0.37, "0 to 0.3 eV": 0.45, "0 to 1.5 eV": 0.66}, "shares_at_the_fermi_level_percent": {"Mn 3d": 52, "Ni 3d": 21, "P 3p": 11, "the rest": 15}, "states_at_the_fermi_level_per_eV_per_atom_of_its_element": {"Mn 3d": 0.4, "Ni 3d": 0.33, "P 3p": 0.18}}, "ground_state": {"method": "r²SCAN", "program": "our DFT code", "energy_above_hull_meV_per_atom": 59, "magnetic_order": "antiferromagnetic"}, "notes_on_the_results": {"notes": ["Within 1.5 eV of the Fermi level the density of states, per eV and atom and averaged over about 0.1 eV, is highest (1.28) at the lower end of that range. Within 1.5 eV of the Fermi level it is lowest (0.35) at −0.10 eV."]}, "run_times": {"this_property": ["Our DFT code, r²SCAN single point with density of states (32 atoms, 128 k-points, 686-point k-mesh for the density of states, spin-polarised): 7.7 min on 16 vCPUs (Intel Xeon)."]}}